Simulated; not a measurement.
{"reaction": "GaF3 + SiHCl3 → Ga(SiCl3)F2 + HF", "what": "Silylation in the gas: the SiCl3 of SiHCl3 takes the place of F on Ga, and that leaves with its H.", "about": "One reaction of two uncharged molecules in the gas. The first is a precursor for atomic layer or chemical vapour deposition, a fragment of one or the product of its earlier exchanges, and the other a co-reactant, etchant, by-product or radical that it may meet. Such reactions run where doses overlap, and are only analogues of those on a surface. The reaction was listed by rule, so the same pair may react faster in another way, and its molecules may never have been made. Each is taken as a monomer, though some, such as BH3 and many of Al's, dimerise. Formulas show which atoms are joined, and no multiple bonds.", "method": {"program": "PySCF 2.15.1, in Gaussian basis sets with density fitting. Elements beyond Kr have scalar-relativistic core potentials, and lighter ones no relativity.", "search": "The learned potential OrbMol-v2 searched each molecule's shapes, conformers and spins. It sought the path from random guesses with the bonds half made, and by drawing the free molecules together, and followed each saddle down on both sides. Isomers of one complex are taken to interconvert freely.", "structures": "The lowest few forms of each molecule and the lowest path's saddles were relaxed in ωB97X-D3(BJ), in def2-TZVP with def2-SVP on C and H. So were that path's intermediates, and the reactants' complex and the deepest one where the potential binds them by over 34 kJ/mol, in one whole spin. That functional also gave the harmonic vibrations (by finite differences), the dipoles, the Mayer bond orders and the Hirshfeld charges, whose free atoms are spherical, spin-restricted Hartree–Fock ones.", "energies": "Single points on those structures in def2-TZVPD, with no counterpoise correction. ωB97M-V is the main method, and each molecule has the spin that is lowest in it. Open shells are unrestricted, and so is a singlet saddle, pair's complex or molecule with a partly filled d shell, where ωB97X-D3(BJ) finds that lower. Those states were tested for stability only in that functional, from which the others start. The d⁰ molecules of Cr, Ru and Os were tested too, unless a doubt says otherwise, but are taken as open shells only where all four functionals prefer that by 8 kJ/mol or more, since exact exchange favours it. Other singlet molecules are restricted and untested. r²SCAN has no exact exchange, and usually puts barriers too low. Spin–orbit coupling is left out, but for the levels of free O, OH and halogen atoms, which are from separate first-order PBE0 runs in our DFT code.", "CCSD(T)": "On restricted Hartree–Fock orbitals with a frozen core, in def2-TZVPP, plus MP2's change on going to def2-QZVPP. It isn't extrapolated to a complete basis. Transition metals' outer s and p shells, and the d shells of Ga to Br and In to I, are correlated in these valence bases with no counterpoise correction, which overbinds their saddles and complexes (by up to 26 kJ/mol, or 39%, in a few tests in MP2).", "thermal_terms": "Ideal gases at 1 bar, of rigid rotors with unscaled harmonic vibrations, each in one conformer. The entropy of modes under about 100 cm⁻¹ is damped by Grimme's formula. All the methods share these terms.", "rates": "Transition-state theory from the free reactants over each saddle, with Eckart's tunnelling. That is in series with their meeting, as hard spheres 5 Å across, and with the products' parting, by detailed balance with such a meeting (or for a single product, with its falling apart at kT/h). They're forward rates, in the limit of high pressure, with any complex in a steady state. An error of 10 kJ/mol changes one eightfold at 300 °C. The shared entropies' error can be tenfold too, and isn't in the spread."}, "known_errors": ["Against measurements on small molecules, ωB97M-V missed three of our five marks. Its reaction enthalpies are off by 7 kJ/mol on average (8%) in 27 cases with no transition metal, which passed, and by 20 (24%) in 14 with one, which missed. Its 16 rates of abstraction are off threefold on average, which passed. Its 12 other rates are off twentyfold, and their changes between like cases by 106%, which missed. The worst are its only two of transition metals: Ti(NMe2)4 with NH3 is ten million times too slow, for no known reason, and Fe(CO)4 with H2, which changes spin, 20,000 times too fast. Its 20 activation energies are off by 7 kJ/mol (42%), which missed. In that order CCSD(T), which lacks that Ti case, is off by 6%, 16%, elevenfold, eightfold and 21%. Four more cases have no calculated rate. Nearly all the rates are of silanes and germanes, and none is of Mo, W, Ru, Rh or Ir, nor of an exchange between centres, a silylation, an addition to an oxo or a transfer of O.", "In 47 random cases with a rate, most of them small, a separate search from other random starts gave one over ten times higher in 1 (2%), by 300,000 times, and over ten times lower in 2.", "DFT refines only the potential's lowest saddle for a stage, unless that fails. "], "molecules": {"GaF3": {"spin": "singlet", "reacting_bonds": ["Ga–F 1.73 Å, order 1.06"], "charges_e": ["Ga +0.83"], "dipole_D": 0.02, "symmetry_number": 6}, "SiHCl3": {"spin": "singlet", "reacting_bonds": ["H–Si 1.47 Å, order 0.94"], "dipole_D": 0.83, "symmetry_number": 3}, "Ga(SiCl3)F2": {"spin": "singlet", "reacting_bonds": ["Ga–Si 2.37 Å, order 0.89"], "charges_e": ["Ga +0.57"], "dipole_D": 2.3, "symmetry_number": 2}, "HF": {"spin": "singlet", "reacting_bonds": ["H–F 0.93 Å, order 0.97"], "dipole_D": 1.9, "symmetry_number": 1}}, "reaction_enthalpy_at_298_K_kJ_mol": {"ωB97M-V": 47.8, "PW6B95-D3(BJ)": 42.7, "PBE0-D3(BJ)": 35.3, "r²SCAN-D4": 48.1, "CCSD(T)": 49.7, "range": "14.4 kJ/mol, 32% of their mean size", "signs": "agree"}, "of_which_zero_point_kJ_mol": -1.8, "reaction_entropy_at_298_K_J_mol_K": -7.7, "ωB97M-V_reaction_free_energy_at_1_bar_kJ_mol": {"100 °C": 51.6, "200 °C": 53.5, "300 °C": 55.4, "400 °C": 57.3}, "paths": [{"whole_spin": "singlet", "tries": 240, "path": "The lowest found. A lower one may exist.", "stages": [{"saddle_between": "the reactants' complex and the products' complex, by descents in DFT", "imaginary_mode_cm-1": "1062i", "enthalpy_over_the_free_reactants_at_298_K_kJ_mol": {"ωB97M-V": 131.5, "PW6B95-D3(BJ)": 124.9, "PBE0-D3(BJ)": 111.3, "r²SCAN-D4": 106.2, "CCSD(T)": 138.5, "range": "32.3 kJ/mol, 26% of their mean size", "signs": "agree"}, "of_which_zero_point_kJ_mol": -6.1, "entropy_at_298_K_J_mol_K": -149.4, "parting": ["Ga–F 1.95 Å, order 0.53", "H–Si 1.88 Å, order 0.40"], "forming": ["Ga–Si 2.60 Å, order 0.43", "H–F 1.17 Å, order 0.42"], "other_bonds_between_the_two": ["Ga–H 1.88 Å, order 0.14", "Ga–Cl 2.81 Å, order 0.15"], "charge_on_the_first_reactants_atoms_e": -0.15, "structure_Å": "Ga 0.00 0.00 0.00; F -0.90 -1.61 -0.62; F -0.63 1.36 -0.87; F 1.68 -0.35 0.22; Cl -3.34 -0.08 2.35; Si -1.37 -0.51 2.15; H -1.22 -1.35 0.47; Cl -0.28 1.22 2.52; Cl -0.82 -1.91 3.50"}], "lowest_complexes_found": [{"what": "the reactants' complex", "enthalpy_over_the_free_reactants_at_298_K_kJ_mol": {"ωB97M-V": -46.0, "PW6B95-D3(BJ)": -44.7, "PBE0-D3(BJ)": -43.8, "r²SCAN-D4": -50.1, "range": "6.3 kJ/mol, 14% of their mean size", "signs": "agree"}, "entropy_at_298_K_J_mol_K": -141.4, "parting": ["Ga–F 1.76 Å, order 0.92", "H–Si 1.46 Å, order 0.95"], "forming": ["Ga–Si 3.46 Å, order 0.00", "H–F 2.63 Å, order 0.00"], "other_bonds_between_the_two": ["Ga–Cl 2.47 Å, order 0.35"], "charge_on_the_first_reactants_atoms_e": -0.26}]}], "rates": {"°C": [100, 200, 300, 400], "log10_rate_constant_cm3_per_molecule_and_s": {"ωB97M-V": [-32.4, -28.6, -26.1, -24.3], "PW6B95-D3(BJ)": [-31.5, -27.9, -25.5, -23.8], "PBE0-D3(BJ)": [-29.6, -26.4, -24.2, -22.7], "r²SCAN-D4": [-28.9, -25.8, -23.8, -22.3], "CCSD(T)": [-33.4, -29.4, -26.7, -24.8], "range": [4.5, 3.6, 2.9, 2.5]}, "ωB97M-V_log10_chance_per_collision": [-22.9, -19.1, -16.6, -14.8], "ωB97M-V_limited_at_300_°C_by": "a saddle", "ωB97M-V_tunnelling_factor_at_the_highest_saddle": [2.2, 1.6, 1.4, 1.3]}, "run_times": ["search over shapes, conformers and spins, with the learned potential OrbMol-v2, 4 runs (2 to 7 atoms): 12 to 21 s each on 4 vCPUs (AMD EPYC, Intel Xeon).", "ωB97X-D3(BJ) relaxations and vibrations, and single points in four functionals, in PySCF, 2 runs (2 to 4 atoms): 10 to 86 s each on 4 vCPUs (AMD EPYC, Intel Xeon).", "ωB97X-D3(BJ) relaxations and vibrations, and single points in four functionals, in PySCF, 2 runs (5 to 7 atoms): 83 to 311 s each on 8 vCPUs (AMD EPYC, Intel Xeon).", "search for a reaction's path, with the learned potential OrbMol-v2, 2 runs (9 atoms): 193 to 439 s each on 16 vCPUs (AMD EPYC).", "ωB97X-D3(BJ) saddle search and vibrations, and single points in four functionals, in PySCF (9 atoms): 2,568 s on 8 vCPUs (AMD EPYC).", "ωB97X-D3(BJ) relaxation of a complex, its vibrations, and single points in four functionals, in PySCF (9 atoms): 939 s on 8 vCPUs (AMD EPYC).", "CCSD(T) in a triple-zeta basis, and MP2 in that and a quadruple-zeta one, in PySCF, 2 runs (7 to 9 atoms): 511 to 1,865 s each on 16 vCPUs (AMD EPYC).", "CCSD(T) in a triple-zeta basis, and MP2 in that and a quadruple-zeta one, in PySCF, 3 runs (2 to 5 atoms): 4 to 143 s each on 4 vCPUs (AMD EPYC, Intel Xeon)."]}